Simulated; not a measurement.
{"series": "Adsorption of oxidants on hydroxylated MgO(111), with 13.1 bridging OH per nm²", "what_changes": "the oxidant", "about": "These values are gathered from the members' own records, and the series may have further members that aren't given here. A pair of members is compared in the methods that have both. The methods disagree on it if two put it in opposite orders, each by more than any stated margin, and it's otherwise too close to tell if one is within that margin. Signs are counted likewise. A percentage is null where the mean size is within the margin. Agreement between methods doesn't show that they're right.", "quantities": [{"quantity": "adsorption energy, in eV", "methods_and_checks": ["Plane-wave PAW DFT, with one adsorbate in a periodic slab's cell. A learned potential proposed the poses, r²SCAN+rVV10 relaxed the best, and the other functionals took its lowest structure, which they relaxed again on metals and left as it was elsewhere, so another form may be lower in them. Each value is for the lowest structure found in which the adsorbate stays whole, counted from the clean slab and the free adsorbate, and is negative for binding. A member that reacted in every start, or in effect in its lowest structure, is missing. Reactions weren't searched for and no barrier was calculated, so a member with no remark on a lower product may be only metastable too. Members can also differ in their cell, as each one's coverage shows, and unlike surfaces in their slab's thickness and in how fully they're ended."], "members": [{"member": "H2O", "note": "1.1 per nm²; hydrogen-bonded; its class is unchecked against measurements", "r²SCAN+rVV10": -0.51, "rev-vdW-DF2": -0.47, "RPBE-D3": -0.5, "HSE06-D3": -0.49, "ωB97M-V": -0.45}, {"member": "O2", "note": "1.1 per nm²; no bond to the surface; its class is unchecked against measurements; its own record has a doubt", "r²SCAN+rVV10": -0.12, "rev-vdW-DF2": -0.15, "RPBE-D3": -0.18, "HSE06-D3": -0.1}, {"member": "O3", "note": "1.1 per nm²; hydrogen-bonded; its class is unchecked against measurements; its own record has a doubt", "r²SCAN+rVV10": -0.71, "rev-vdW-DF2": -0.78, "RPBE-D3": -0.77, "HSE06-D3": -0.16}], "agreement": {"margin": 0.05, "all methods": {"on_each_member's_sign": {"agree": 3, "disagree": 0}, "on_each_pair's_order": {"agree": 2, "disagree": 1}}, "rev-vdW-DF2 against r²SCAN+rVV10": {"on_each_member's_sign": {"agree": 3, "disagree": 0}, "on_each_pair's_order": {"agree": 3, "disagree": 0}, "mean_difference": -0.02, "mean_absolute_difference_as_percent_of_the_mean_size": 10.4, "mean_absolute_difference_in_changes_between_members_as_percent_of_their_mean_size": 18.6}, "RPBE-D3 against r²SCAN+rVV10": {"on_each_member's_sign": {"agree": 3, "disagree": 0}, "on_each_pair's_order": {"agree": 3, "disagree": 0}, "mean_difference": -0.0367, "mean_absolute_difference_as_percent_of_the_mean_size": 9.7, "mean_absolute_difference_in_changes_between_members_as_percent_of_their_mean_size": 11.9}, "HSE06-D3 against r²SCAN+rVV10": {"on_each_member's_sign": {"agree": 3, "disagree": 0}, "on_each_pair's_order": {"agree": 2, "disagree": 1}, "mean_difference": 0.197, "mean_absolute_difference_as_percent_of_the_mean_size": 44.0, "mean_absolute_difference_in_changes_between_members_as_percent_of_their_mean_size": 89.8}}}]}